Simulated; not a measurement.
{"formula": "Y3ScS6", "space_group": "Pnnm", "property": "Bader charges", "method": {"name": "r²SCAN, with Bader's analysis of the density", "program": "our DFT code", "known_error": "In our tests on over 100 crystals, our DFT code's and VASP's mean charges of an element differed by 0.01 e in the median, and by about 0.3 e at most, in perchlorates, where our DFT code's match a calculation with all the electrons."}, "notes": ["Sites are numbered by element in the order of the structure's list, and are given only where an element's atoms differ by 0.05 e or more.", "A Bader charge is not an oxidation state: in a salt it's usually smaller, and in an alloy it also counts how the atoms share the space.", "Our own script averages the atoms' charges, and gives any maximum of the density on a bond between two like atoms of a non-metal or metalloid to those atoms."], "structure": {"cell": {"a": 13.53, "b": 16.333, "c": 3.807}, "sites": [["Y", "4g", 0.2489, 0.1023, 0], ["Y", "4g", 0.3157, 0.8508, 0], ["Y", "4g", 0.4549, 0.2788, 0], ["Sc", "2a", 0, 0, 0], ["Sc", "2c", 0, 0.5, 0], ["S", "4g", 0.1075, 0.2483, 0], ["S", "4g", 0.12, 0.8859, 0], ["S", "4g", 0.1862, 0.71, 0], ["S", "4g", 0.1876, 0.4776, 0], ["S", "4g", 0.4073, 0.5783, 0], ["S", "4g", 0.4803, 0.1044, 0]], "relaxed_in": "r²SCAN", "starting_structure": "a guess, made by putting other elements into another crystal's structure, and relaxing or resizing it with learned potentials"}, "values": {"mean_charges_e": {"Y": 2.03, "Sc": 1.88, "S": -1.33}, "charges_of_unlike_sites_e": {"S1": -1.34, "S2": -1.29, "S3": -1.33, "S4": -1.37, "S5": -1.32, "S6": -1.32}, "mean_basin_volumes_Å3": {"Y": 14.3, "Sc": 9.9, "S": 26.2}}, "ground_state": {"method": "r²SCAN", "program": "our DFT code", "energy_above_hull_meV_per_atom": 13, "magnetic_order": "none"}, "notes_on_the_results": {"notes": ["The remaining notes are on the crystal's structure and ground state.", "At its size, the gap in r²SCAN is typically 20 to 40% too narrow, by our tests, and can be under half the real one."]}, "run_times": {"this_property": ["Our DFT code, r²SCAN single point with Bader charges (40 atoms, 60 k-points): 53 s on 16 vCPUs (Intel Xeon)."]}}